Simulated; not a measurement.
{"film": "amorphous Ga–Zn oxide (Ga:Zn = 1:1)", "defect": "two H in an oxygen vacancy", "series": "Pairs of H in oxygen vacancies in amorphous Ga–Zn oxide (Ga:Zn = 1:1), from site to site", "method": "Plane-wave PAW DFT in our DFT code, at the one k-point (¼, ¼, ¼) and at the film's own fixed lattice. r²SCAN found the structures, with the middle of a smooth cutoff at 330 eV in the searches and then at 540 eV. HSE06, DD-PBE0 and HISS are single points at those structures, at 510 eV. DD-PBE0 has 1/ε∞ = 0.306 of exact exchange, by the film's calculated ε∞, and HISS is a double range-separated hybrid. An even number of electrons was relaxed without spin, and then tested for a lower magnetic state in r²SCAN, but in the hybrids only at saddles with a narrow gap. \"HSE06, relaxed\" is no single point, but has each structure converged again in HSE06. At each charge DFT relaxed starting structures about the site, and for a full shell that stayed there a learned potential proposed more. The lowest form at the site was taken, which needn't be the lowest in the cell. Where hops were searched, it then settled, step by step, into any lower minimum that it reaches with its electrons kept, either over less than 0.2 eV or, if that minimum is no hop away, by a way no higher than its lowest hop. Values are for the settled form unless they say otherwise. At charge 0 only forms with both H on metals were searched, and others may lie lower. At +2, which was searched less widely, the pair is H₂, or one H on metal with a hydroxyl near it. A hop moves an O or H by over 1.5 Å to another site, or changes what an H is bonded to. It keeps any trapped electrons at every minimum and saddle on its way, and in r²SCAN has a barrier back of at least 0.15 eV. Its barrier is r²SCAN's highest saddle over the start, with no zero-point energy or correction for images. Where it has several, those within 0.1 eV of that one were tested too, and some lower ones, as where its prefactor is large. Its rate adds the waiting time over any of them that lengthens the wait by a quarter or more in some method. An untested one may still be the slowest. A rate is along that one way, and counts no time in any minimum but the start. A hop's end may fall further. A single hop may be undone, so these aren't the activation energies of diffusion. Climbing-image nudged elastic bands (NEBs) ran towards the likeliest neighbouring minima. A saddle was sought at each hump, and any that converged was relaxed down both sides, until saddles, or NEBs with no hump, joined the two ends, or a few rounds had run. The lowest hops found are given, with each sort of end in turn. Rates are from harmonic transition-state theory with quantum modes and no thermal expansion, times Skodje and Truhlar's tunnelling factor for a parabolic barrier. A prefactor is one saddle's rate divided by exp(−barrier/kT), so it includes the zero-point energy, which the barrier leaves out. Every method's rate has r²SCAN's prefactor, in which any other mode within 15 cm⁻¹ of zero counts as 15. The modes are the whole cell's, at the lower cutoff. Structures and charges are r²SCAN's. In, Ga and Zn count as bonded to O within 2.65, 2.35 and 2.5 Å, and to H within 2.45, 2.2 and 2.25. A bond to O is broken or made if it passes that by 0.15 Å on both sides. Coordinates are in Å from the O, the vacant site, the H or the middle of two H.", "film's_making": "The film is modelled by 8 cubic, periodic and stoichiometric cells of 162 atoms, with no surface and no hydrogen of their own. A learned potential cooled each from a melt, at 10 K/ps from 1,900 to 700 K, at no pressure. r²SCAN relaxed the cells to zero pressure, though a cube keeps a shear stress of about 1 GPa, and aged them: it put a vacancy (neutral, and +2) or a proton at each O, or a hydride beside each metal atom, relaxed, undid that and relaxed again, and kept any form that was over 0.04 eV lower with no O–O or metal–metal bond. A wider search can still find lower ones. A sputtered or ALD film isn't made so, and its structure may differ.", "known_errors": "At 34 sites r²SCAN's search was repeated with twice the effort and another seed. Of their 50 lowest barriers, 37 stayed within 0.05 eV. The rest moved by a median of 24%, and three several-fold, mostly as the defect began in another form. At the full cutoff and with opposite finite differences, 12 hops' r²SCAN prefactors moved by 0.08 of a decade (root mean square; 20%), but the harmonic approximation itself wasn't tested. Converged again in cells eight times as large, in r²SCAN at the lower cutoff, 61 barriers moved by 0.10 eV (root mean square; 12% of their mean), and most where the defect rearranges the film widely. Nine more had saddles whose filled level lay over r²SCAN's conduction edge or within 0.3 eV of it, and at least four of those ionised. Even with their electrons kept at the defect, the nine fell by 25% on average (17% in HSE06 at those structures), and two by over 75%. At the same structures, 31 r²SCAN barriers differed in VASP by 0.05 eV (root mean square; 6%). Against the RPA at the same structures, 36 barriers of defects with H were on average 12% lower in r²SCAN, and 7 to 8% in HSE06 and DD-PBE0, while HISS's scattered by 12%. For 24 of bare vacancies, the root mean square difference was 5% in HSE06 and DD-PBE0, 10% in r²SCAN and 14% in HISS.", "lab_check": "We found no measured barrier or rate that is known to be this defect's, so these values are unchecked. Models of films' anneals and transistors' drift that were built on like calculations have missed their tests against measurements.", "cell": {"atoms": "Ga36 Zn36 O90", "side_Å": 12.7, "film's_density_g/cm³": 5.17}, "site": "cell 5, site 101 (Ga2Zn), an O that was chosen at random, apart from its cell's others", "charges": [{"charge": "0", "start": {"vacant_O_site_in_the_perfect_film": {"its_metals_(and_how_many_O_each_has)": "Ga at 1.84 Å (4 O), Ga at 1.89 Å (4 O), Zn at 1.91 Å (3 O)", "Bader_charge_e": -1.28, "electron's_potential_energy_over_the_mean_at_O_eV": -0.46}, "hydrogen_is": "two H on metals", "hydrogen": [{"nearest_O_Å": 2.867, "its_metals": "Ga at 1.54 Å (3 O)", "other_H_Å": 2.79, "Bader_charge_e": -0.38}, {"nearest_O_Å": 2.673, "its_metals": "Zn at 1.61 Å (3 O), Zn at 1.67 Å (3 O)", "other_H_Å": 2.79, "Bader_charge_e": -0.4}]}, "search": "211 relaxations at neighbouring places, 25 NEBs and 28 saddles", "hops": [{"hop": "H moves among the metals", "saddles_on_the_way": 5, "H_moves_Å": [0.51, 3.76], "film's_change": {"furthest_move": "Zn by 2.98 Å", "move_over_0.5_Å": "3 Zn, 3 Ga and 4 O", "bonds_broken": "3 Ga–O and 4 Zn–O", "bonds_made": "3 Ga–O and 4 Zn–O"}, "saddle": {"its_unstable_mode_moves_most": "H", "hydrogen": [{"nearest_O_Å": 2.689, "its_metals": "Ga at 1.64 Å (3 O), Ga at 1.74 Å (3 O)", "other_H_Å": 2.105, "Bader_charge_e": -0.43}, {"nearest_O_Å": 2.258, "its_metals": "Zn at 1.50 Å (2 O)", "other_H_Å": 2.105, "Bader_charge_e": -0.38}], "atoms_within_3.5_Å_of_the_moving_H_xyz": "H 0.00 0.00 0.00; Zn 0.43 -1.28 0.65; H 0.11 1.93 0.83; O -1.39 0.84 -1.57; Ga 0.04 -0.13 -2.28; Ga -1.24 2.12 -0.27; O 1.60 -0.87 -1.97; O -1.22 -2.51 0.78; O 1.86 -1.91 1.63; O 1.22 2.45 -1.57; O -2.58 1.89 0.96; Ga 0.22 2.49 2.36; O -1.06 -1.59 -2.88", "imaginary_wavenumber_cm⁻¹": 66}, "end": {"hydrogen_is": "two H on metals", "hydrogen": [{"nearest_O_Å": 2.687, "its_metals": "Ga at 1.66 Å (3 O), Ga at 1.80 Å (3 O)", "other_H_Å": 2.563, "Bader_charge_e": -0.45}, {"nearest_O_Å": 2.422, "its_metals": "Zn at 1.57 Å (2 O), Ga at 1.81 Å (4 O)", "other_H_Å": 2.563, "Bader_charge_e": -0.4}]}, "end_over_the_start_eV": {"r²SCAN": 0.91, "HSE06": 0.93, "DD-PBE0": 0.97, "HISS": 1.1, "HSE06, relaxed": 0.93}, "barrier_eV": {"r²SCAN": 1.16, "HSE06": 1.16, "DD-PBE0": 1.21, "HISS": 1.33, "HSE06, relaxed": 1.17}, "barrier's_range_across_methods": {"eV": 0.17, "percent_of_their_mean": 14}, "zero-point_change_eV": -0.05, "rates": {"100 °C": {"prefactor_THz": 17.0, "log10_of_the_rate_per_second": {"r²SCAN": -2.5, "HSE06": -2.5, "DD-PBE0": -3.1, "HISS": -4.8, "HSE06, relaxed": -2.5}, "range_in_decades": 2.3, "H's_rate_over_D's": 1.1}, "250 °C": {"prefactor_THz": 13.0, "log10_of_the_rate_per_second": {"r²SCAN": 1.9, "HSE06": 1.9, "DD-PBE0": 1.4, "HISS": 0.3, "HSE06, relaxed": 1.9}, "range_in_decades": 1.6, "H's_rate_over_D's": 1.1}, "400 °C": {"prefactor_THz": 12.0, "log10_of_the_rate_per_second": {"r²SCAN": 4.3, "HSE06": 4.4, "DD-PBE0": 4.0, "HISS": 3.1, "HSE06, relaxed": 4.3}, "range_in_decades": 1.3, "H's_rate_over_D's": 1.1}}}, {"hop": "from two H on metals to one H on metal and a hydroxyl", "saddles_on_the_way": 4, "H_moves_Å": [2.22, 0.57], "film's_change": {"furthest_move": "Ga by 1.15 Å", "move_over_0.5_Å": "4 Ga, 2 O and 2 Zn", "bonds_broken": "4 Ga–O and 1 Zn–O", "bonds_made": "2 Ga–O and 3 Zn–O"}, "saddle": {"its_unstable_mode_moves_most": "H", "hydrogen": [{"nearest_O_Å": 1.486, "its_metals": "Ga at 1.82 Å (3 O)", "other_H_Å": 4.088, "Bader_charge_e": -0.04}, {"nearest_O_Å": 2.492, "its_metals": "Zn at 1.54 Å (3 O), Zn at 1.78 Å (4 O)", "other_H_Å": 4.088, "Bader_charge_e": -0.37}], "atoms_within_3.5_Å_of_the_moving_H_xyz": "H 0.00 0.00 0.00; O 0.64 0.34 -1.30; Ga -1.81 -0.07 -0.17; Ga -0.40 0.32 2.20; Zn 0.13 2.32 -1.15; O -1.95 1.67 -0.94; O 0.72 2.61 0.65; O -2.00 -1.55 -1.32; Zn 2.61 -0.06 -1.21; O -1.57 1.80 2.20; Zn 2.30 1.77 1.50; O 1.21 0.85 2.92; Zn 0.59 0.05 -3.25; O -3.21 -0.25 1.01; Ga -0.73 -2.39 -2.37", "imaginary_wavenumber_cm⁻¹": 1306}, "end": {"hydrogen_is": "one H on metal and a hydroxyl", "hydrogen": [{"nearest_O_Å": 0.971, "next_O_Å": 2.85, "between_those_O_Å": 3.5, "nearest_O's_metals": "Zn at 1.98 Å (4 O), Zn at 2.07 Å (4 O), Zn at 2.16 Å (4 O)", "other_H_Å": 4.657, "Bader_charge_e": 0.54}, {"nearest_O_Å": 2.483, "its_metals": "Zn at 1.54 Å (3 O), Zn at 1.77 Å (4 O)", "other_H_Å": 4.657, "Bader_charge_e": -0.37}], "trapped_electrons": {"of_the_highest_filled_level": "Ga with 3 O has 16% (and gains 0.62 e), Ga with 3 O has 16% (and gains 0.64 e)", "closest_of_those_metals": "Ga–Ga at 2.56 Å, against 3.04 in the perfect film"}}, "end_over_the_start_eV": {"r²SCAN": 0.32, "HSE06": 0.28, "DD-PBE0": 0.33, "HISS": 0.49, "HSE06, relaxed": 0.28}, "barrier_eV": {"r²SCAN": 1.54, "HSE06": 1.62, "DD-PBE0": 1.73, "HISS": 1.98, "HSE06, relaxed": 1.62}, "barrier's_range_across_methods": {"eV": 0.44, "percent_of_their_mean": 26}, "zero-point_change_eV": -0.11, "rates": {"100 °C": {"prefactor_THz": 110.0, "log10_of_the_rate_per_second": {"r²SCAN": -6.7, "HSE06": -7.8, "DD-PBE0": -9.3, "HISS": -12.7, "HSE06, relaxed": -7.8}, "range_in_decades": 5.9, "H's_rate_over_D's": 4.7}, "250 °C": {"prefactor_THz": 24.0, "log10_of_the_rate_per_second": {"r²SCAN": -1.4, "HSE06": -2.2, "DD-PBE0": -3.3, "HISS": -5.7, "HSE06, relaxed": -2.2}, "range_in_decades": 4.2, "H's_rate_over_D's": 2.4}, "400 °C": {"prefactor_THz": 13.0, "log10_of_the_rate_per_second": {"r²SCAN": 1.6, "HSE06": 1.0, "DD-PBE0": 0.2, "HISS": -1.7, "HSE06, relaxed": 1.0}, "range_in_decades": 3.3, "H's_rate_over_D's": 1.9}}}, {"hop": "from two H on metals to H₂", "saddles_on_the_way": 5, "H_moves_Å": [1.95, 4.1], "film's_change": {"furthest_move": "Zn by 2.28 Å", "move_over_0.5_Å": "4 Zn, 3 Ga and 2 O", "bonds_broken": "3 Ga–O and 2 Zn–O", "bonds_made": "2 Ga–O and 4 Zn–O"}, "saddle": {"its_unstable_mode_moves_most": "H", "hydrogen": [{"nearest_O_Å": 2.551, "its_metals": "Ga at 1.88 Å (3 O), Ga at 1.98 Å (3 O), Zn at 2.22 Å (3 O)", "other_H_Å": 1.005, "Bader_charge_e": -0.08}, {"nearest_O_Å": 2.627, "its_metals": "Zn at 1.57 Å (3 O)", "other_H_Å": 1.005, "Bader_charge_e": -0.26}], "atoms_within_3.5_Å_of_the_moving_H_xyz": "H 0.00 0.00 0.00; H -0.53 -0.83 0.20; Ga 0.46 1.51 1.02; Ga -0.77 1.20 -1.38; Zn 0.27 -2.16 0.43; O -2.31 1.04 -0.30; O -0.35 0.74 2.53; O -1.00 -0.32 -2.51; O 2.14 1.90 1.67; O -0.70 3.02 1.18; O 2.03 -2.75 0.32; O 1.45 1.53 -2.72; Ga -0.82 -0.83 3.29", "imaginary_wavenumber_cm⁻¹": 535}, "end": {"hydrogen_is": "H₂", "hydrogen": [{"nearest_O_Å": 2.392, "its_metals": "Zn at 1.89 Å (3 O)", "other_H_Å": 0.767, "Bader_charge_e": -0.04}, {"nearest_O_Å": 2.283, "its_metals": "Zn at 1.93 Å (3 O)", "other_H_Å": 0.767, "Bader_charge_e": 0.04}], "trapped_electrons": {"of_the_highest_filled_level": "Ga with 3 O has 19% (and gains 0.70 e), Ga with 3 O has 15% (and gains 0.53 e)", "closest_of_those_metals": "Ga–Ga at 2.52 Å, against 3.04 in the perfect film"}}, "end_over_the_start_eV": {"r²SCAN": 1.56, "HSE06": 1.6, "DD-PBE0": 1.72, "HISS": 1.96, "HSE06, relaxed": 1.6}, "barrier_eV": {"r²SCAN": 1.92, "HSE06": 2.02, "DD-PBE0": 2.15, "HISS": 2.39, "HSE06, relaxed": 2.02}, "barrier's_range_across_methods": {"eV": 0.47, "percent_of_their_mean": 23}, "zero-point_change_eV": -0.13, "rates": {"100 °C": {"prefactor_THz": 1100.0, "log10_of_the_rate_per_second": {"r²SCAN": -10.8, "HSE06": -12.2, "DD-PBE0": -14.0, "HISS": -17.3, "HSE06, relaxed": -12.3}, "range_in_decades": 6.4, "H's_rate_over_D's": 2.0}, "250 °C": {"prefactor_THz": 490.0, "log10_of_the_rate_per_second": {"r²SCAN": -3.8, "HSE06": -4.8, "DD-PBE0": -6.0, "HISS": -8.4, "HSE06, relaxed": -4.8}, "range_in_decades": 4.6, "H's_rate_over_D's": 1.7}, "400 °C": {"prefactor_THz": 340.0, "log10_of_the_rate_per_second": {"r²SCAN": 0.2, "HSE06": -0.6, "DD-PBE0": -1.6, "HISS": -3.4, "HSE06, relaxed": -0.6}, "range_in_decades": 3.6, "H's_rate_over_D's": 1.5}}}], "notes": ["The search ended while the defect was still finding lower forms, so few of this one's hops were tried."]}], "note_on_the_runs": "A run of rough relaxations has up to four, with the time of all and the steps of the longest.", "run_times": ["rough r²SCAN relaxations of a search, in our DFT code, 56 runs (163 atoms): 311 to 3,720 s each on 4 vCPUs (AMD EPYC, Intel Xeon).", "rough r²SCAN bands, with their saddles and descents, in our DFT code, 21 runs (163 atoms): 196 to 7,764 s each on 4 vCPUs (AMD EPYC, Intel Xeon).", "rough r²SCAN bands, with their saddles and descents, in our DFT code, 4 runs (163 atoms): 128 to 648 s each on 8 vCPUs (AMD EPYC, Intel Xeon).", "r²SCAN saddle search and single point, in our DFT code, 3 runs (163 atoms): 172 to 378 s each on 8 vCPUs (AMD EPYC, Intel Xeon).", "single points in HSE06, DD-PBE0, HISS, with the search for lower states, in our DFT code, 6 runs (163 atoms): 40 to 46 s each on one H100.", "HSE06 saddle search and single point, in our DFT code, 3 runs (163 atoms): 24 to 29 s each on one H100.", "r²SCAN relaxation and single point, in our DFT code, 3 runs (163 atoms): 143 to 269 s each on 8 vCPUs (AMD EPYC, Intel Xeon).", "HSE06 relaxation and single point, in our DFT code, 3 runs (163 atoms): 21 to 22 s each on one H100.", "the whole cell's rough r²SCAN force constants, by finite differences, in our DFT code, 4 runs (163 atoms): 150 to 171 s each on one H100."]}